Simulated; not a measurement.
{"formula": "MgNi2Ge", "space_group": "P6_3/mmc", "property": "Bader charges", "method": {"name": "r²SCAN, with Bader's analysis of the density", "program": "our DFT code", "known_error": "In our tests on over 100 crystals, our DFT code's and VASP's mean charges of an element differed by 0.01 e in the median, and by about 0.3 e at most, in perchlorates, where our DFT code's match a calculation with all the electrons."}, "notes": ["A Bader charge is not an oxidation state: in a salt it's usually smaller, and in an alloy it also counts how the atoms share the space.", "Our own script averages the atoms' charges, and gives any maximum of the density on a bond between two like atoms of a non-metal or metalloid to those atoms.", "Electrons between the atoms, as in an electride, count as an atom's unless the density has a maximum there."], "values": {"mean_charges_e": {"Mg": 1.61, "Ni": -0.68, "Ge": -0.24}, "mean_basin_volumes_Å3": {"Mg": 5.6, "Ni": 15.8, "Ge": 17.6}}, "structure": {"cell": {"a": 3.973, "c": 8.04}, "sites": [["Mg", "2c", "1/3", "2/3", 0.25], ["Ni", "4f", "1/3", "2/3", 0.5748], ["Ge", "2a", 0, 0, 0]], "relaxed_in": "r²SCAN", "starting_structure": "a guess, made by putting other elements into another crystal's structure, and relaxing or resizing it with learned potentials"}, "ground_state": {"method": "r²SCAN", "program": "our DFT code", "energy_above_hull_meV_per_atom": 57, "magnetic_order": "none"}, "run_times": {"this_property": ["Our DFT code, r²SCAN single point with Bader charges (8 atoms, 882 k-points): 31 s on 4 vCPUs (AMD EPYC)."]}}